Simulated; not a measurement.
{"property": "nucleation of a metal on a surface: a small cluster, flat against heaped", "metal": "Au", "atoms": 6, "substrate": "Ir(111)", "series": ["Au clusters on Ir(111), by the number of atoms", "Clusters of 6 atoms on Ir(111), by the metal", "Clusters of 6 Au atoms, by the substrate"], "slab": "The slab was cut from the bulk crystal, and its lowest 32 atoms are held. Its cell has 64 atoms.", "method": "Plane-wave PAW DFT, with a dipole correction, a 3×3 k-mesh and 0.15 eV of Gaussian smearing, from which the energies are extrapolated to none. r²SCAN+rVV10 (cutoff 570 eV) chose the structures. RPBE (420 eV) and PBEsol (420 eV) relaxed those again wherever they give a value, with no wider search. Each of these has its own lattice constant. In the DFT code each final energy had a search for lower electronic states with collinear spins, which doesn't try every magnetic order. There is no spin–orbit, zero-point or thermal term, and no vibrations were calculated. The free atom is in each method's lowest state, which needn't be the real atom's.", "search": "The learned potentials PET-MAD-S v1.6.0 and PET-OMat-S v1.0.0 (with D3) relaxed 220 random, grown and altered starts, and any that split or came within 4.3 Å of its periodic image was dropped. r²SCAN+rVV10 at 450 eV on a 2×2 k-mesh shifted off Γ began to relax 21 of their low structures, and went on with 8, of which 3 had the full settings. A potential also chose some of the relaxations' steps, but every structure here ends on DFT's own forces (at most 0.06 eV/Å, or 0.08 in the other relaxed methods).", "definitions": "A cluster is heaped if an atom sits on top of others, or stands over 1.2 Å above one and clearly further from the slab, so an upright one counts. Any other is called flat, and can be tilted, puckered or even three-dimensional. Either may be a saddle. One under which a bond of the slab has parted counts apart, as reacted. Reactions, alloying and defects weren't searched for. But for their difference, the energies are of the lower of flat and heaped, and a positive binding is a gain.", "known_errors": "This method missed our own marks against measurements. In r²SCAN+rVV10, dimers' binding on metals had a median error of 47% (0.09 eV; always guessing the measured median gives 34%), too strong in 6 of 14, with the right sign in 10 of 11 changes over 0.1 eV. Lone atoms' binding, nearly all on metals, had a median error of 26% (0.53 eV; always guessing the measured median gives 15%), too strong in 21 of 26, with the right sign in 48 of 62 changes over 0.1 eV. Whether the flat cluster of six is the lower gave the observed wetting in 50 of 59 pairs, and wrongly said 'wets' in 9 and 'does not wet' in 0, while guessing that metals alone are wetted gets 50. No nitride, silica or passivated face was among these. A search of twice the effort from another seed, on 25 random pairs of this sort, ended over 0.1 eV lower for 8 of 129 structures and as much higher for 1 (by at most 1.2 eV, or 11% of that one's binding against free atoms). It found 6 forms that the first hadn't, and missed 3. With a denser mesh (and a metal one layer thicker) or a wider sheet, the binding per atom of 12 clusters of four against free atoms moved by at most 0.09 eV (2%). Heaped less flat moved by at most 0.11 eV (10% of its mean size), but for one case whose new search missed the lowest heap, by 2.0 eV.", "doubts": ["Some of these results are doubtful; see the notes after them."], "energies_eV": {"heaped less flat, for the whole cluster (positive if flat is lower)": {"r²SCAN+rVV10": 0.31, "RPBE": 0.15, "PBEsol": 0.33}, "binding per atom, against lone adatoms": {"r²SCAN+rVV10": 0.26, "RPBE": 0.09, "PBEsol": 0.27}, "binding of the last atom, against a lone adatom": {"r²SCAN+rVV10": 0.43, "RPBE": 0.17, "PBEsol": 0.44}, "energy per atom over the bulk metal": {"r²SCAN+rVV10": 0.11, "RPBE": -0.04, "PBEsol": 0.1}, "binding per atom, against free atoms": {"r²SCAN+rVV10": 3.7, "RPBE": 2.5, "PBEsol": 3.63}, "binding against two clusters, of 4 and 2 atoms": {"r²SCAN+rVV10": 0.64, "RPBE": 0.26, "PBEsol": 0.65}, "binding against two clusters, of 3 and 3 atoms": {"r²SCAN+rVV10": 0.7, "RPBE": 0.19, "PBEsol": 0.75}}, "agreement_on_the_sign": {"heaped less flat, for the whole cluster (positive if flat is lower)": "all 3 methods agree", "binding per atom, against lone adatoms": "all 3 methods agree"}, "structures_in_r²SCAN+rVV10": {"surface_cell_ang": [[10.84, 0.0], [5.42, 9.39]], "flat": {"shape": "planar", "raised_atoms": 0, "distances_between_neighbours_ang": [2.76, 2.76, 2.76, 2.76, 2.76, 2.76, 2.88, 2.88, 2.88], "each_atom's_nearest_in_the_slab_ang": ["Ir 2.76, Ir 2.84, Ir 2.84", "Ir 2.72, Ir 2.72, Ir 2.75", "Ir 2.76, Ir 2.84, Ir 2.84", "Ir 2.72, Ir 2.72, Ir 2.75", "Ir 2.76, Ir 2.84, Ir 2.84", "Ir 2.72, Ir 2.72, Ir 2.75"], "heights_over_the_clean_slab's_highest_atom_but_H_ang": [2.32, 2.23, 2.32, 2.23, 2.32, 2.23], "largest_move_of_a_slab_atom_but_H_ang": 0.05, "bader_charge_e": -0.45, "atoms'_Hirshfeld_moments_muB": [0.0, 0.0, 0.0, 0.0, 0.0, 0.0], "moment_of_the_cell_muB": 0.0, "work_function_eV": 4.89, "binding_within_the_cluster_lifted_off_and_frozen_eV": 12.18, "binding_of_that_frozen_cluster_to_the_slab_eV": 10.05, "distance_to_its_periodic_image_ang": 5.3, "atoms_from_its_middle_ang": ["Au -1.44 -0.83 0.05", "Au -2.76 1.59 -0.05", "Au 0.00 1.66 0.05", "Au 0.00 -3.19 -0.05", "Au 1.44 -0.83 0.05", "Au 2.76 1.59 -0.05"], "nearest_slab_atoms_ang": ["Ir 4.10 0.77 -2.26", "Ir 2.72 3.16 -2.26", "Ir 1.38 -3.94 -2.26", "Ir -2.72 3.16 -2.26", "Ir -1.38 -3.94 -2.26", "Ir -4.10 0.77 -2.26", "Ir -1.38 0.79 -2.29", "Ir 0.00 -1.59 -2.29", "Ir 1.37 0.79 -2.29", "Ir 0.00 3.18 -2.26", "Ir 2.75 -1.59 -2.26", "Ir -2.75 -1.59 -2.26"]}, "heaped": {"shape": "three-dimensional", "raised_atoms": 1, "distances_between_neighbours_ang": [2.65, 2.74, 2.74, 2.78, 2.81, 2.81, 2.92, 2.92, 2.95, 2.95], "each_atom's_nearest_in_the_slab_ang": ["Ir 2.68, Ir 2.78, Ir 2.78", "Ir 2.68, Ir 2.75, Ir 2.80", "Ir 2.68, Ir 2.75, Ir 2.80", "Ir 3.80", "Ir 2.66, Ir 2.82, Ir 2.82", "Ir 2.66, Ir 2.82, Ir 2.82"], "heights_over_the_clean_slab's_highest_atom_but_H_ang": [2.24, 2.25, 2.25, 3.64, 2.27, 2.27], "largest_move_of_a_slab_atom_but_H_ang": 0.05, "bader_charge_e": -0.41, "atoms'_Hirshfeld_moments_muB": [0.0, 0.0, 0.0, 0.0, 0.0, 0.0], "moment_of_the_cell_muB": 0.0, "work_function_eV": 5.05, "binding_within_the_cluster_lifted_off_and_frozen_eV": 11.33, "binding_of_that_frozen_cluster_to_the_slab_eV": 10.58, "distance_to_its_periodic_image_ang": 5.9, "atoms_from_its_middle_ang": ["Au 1.98 1.14 -0.25", "Au -2.31 0.27 -0.24", "Au -0.93 -2.14 -0.24", "Au 0.03 0.02 1.15", "Au -0.63 2.51 -0.21", "Au 1.86 -1.80 -0.21"], "nearest_slab_atoms_ang": ["Ir 1.90 -0.47 -2.51", "Ir 0.55 1.88 -2.51", "Ir 3.27 1.89 -2.47", "Ir -3.59 -0.50 -2.47", "Ir -2.23 -2.86 -2.47", "Ir 0.52 -2.88 -2.45", "Ir -2.23 1.89 -2.45", "Ir -0.85 -0.49 -2.51", "Ir 3.24 -2.84 -2.44", "Ir -0.84 4.23 -2.44"]}}, "lone_adatom": {"binding_against_the_free_atom_eV": {"r²SCAN+rVV10": 3.45, "RPBE": 2.42, "PBEsol": 3.36}, "in_r²SCAN+rVV10": {"each_atom's_nearest_in_the_slab_ang": ["Ir 2.68, Ir 2.68, Ir 2.68"], "heights_over_the_clean_slab's_highest_atom_but_H_ang": [2.16], "largest_move_of_a_slab_atom_but_H_ang": 0.04, "bader_charge_e": -0.07, "atoms'_Hirshfeld_moments_muB": [0.0], "moment_of_the_cell_muB": 0.0, "work_function_eV": 5.13}}, "free_atom's_unpaired_electrons": {"r²SCAN+rVV10": 1.0, "RPBE": 1.0, "PBEsol": 1.0}, "bulk_metal_cohesive_energy_eV": {"r²SCAN+rVV10": 3.82, "RPBE": 2.46, "PBEsol": 3.73}, "clean_slab_in_r²SCAN+rVV10": {"work_function_eV": 5.57}, "other_runs": "Those of the lone adatom, the clean slab and the other references are in this pair's record of two atoms, and each smaller cluster's in its own.", "notes_on_the_results": {"doubts": ["With 4 and 6 Au a learned potential gave a lower structure that came too near its periodic image, such as an endless chain, so a larger cell may hold a lower and longer shape."]}, "run_times": ["search for a cluster's structures on the learned potential PET-MAD-S v1.6.0 (70 atoms): 409 s on 8 vCPUs (AMD EPYC).", "search for a cluster's structures on the learned potential PET-OMat-S v1.0.0 (70 atoms): 215 s on 8 vCPUs (AMD EPYC).", "r²SCAN+rVV10 points of a first look at a cluster (first steps chosen on PET-MAD-S v1.6.0, corrected to them), in the DFT code, 10 runs (70 atoms): 134 to 182 s each on 8 vCPUs (AMD EPYC 9755, Intel Xeon).", "r²SCAN+rVV10 points of a first look at a cluster (first steps chosen on PET-OMat-S v1.0.0, corrected to them), in the DFT code, 11 runs (70 atoms): 120 to 276 s each on 8 vCPUs (AMD EPYC 9755, Intel Xeon).", "r²SCAN+rVV10 points that relax a cluster, with the search for lower states (first steps chosen on PET-OMat-S v1.0.0, corrected to them), in the DFT code (70 atoms): 1,807 s on 16 vCPUs (Intel Xeon).", "r²SCAN+rVV10 points that relax a cluster, with the search for lower states (first steps chosen on PET-MAD-S v1.6.0, corrected to them), in the DFT code, 2 runs (70 atoms): 1,205 to 1,399 s each on 16 vCPUs (Intel Xeon 6975P-C).", "RPBE points that relax a cluster, with the search for lower states (first steps chosen on PET-MAD-S v1.6.0, corrected to them), in the DFT code, 2 runs (70 atoms): 319 to 418 s each on 16 vCPUs (AMD EPYC, Intel Xeon).", "PBEsol points that relax a cluster, with the search for lower states (first steps chosen on PET-MAD-S v1.6.0, corrected to them), in the DFT code, 2 runs (70 atoms): 315 to 840 s each on 16 vCPUs (AMD EPYC, Intel Xeon).", "r²SCAN+rVV10 single points of a cluster lifted off its slab, with the search for lower states, in the DFT code, 2 runs (6 atoms): 84 to 134 s each on 8 vCPUs (AMD EPYC 9755)."]}